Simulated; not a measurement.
{"formula": "CsHg2F8", "space_group": "Immm", "property": "altermagnetism and spin splitting", "method": {"name": "r²SCAN", "program": "dft", "known_error": "Its classing of a given order agreed with a second analysis for all 137 antiferromagnets in our tests, so it is as sure as the calculated order and structure."}, "notes": ["These values belong to the calculated collinear order, which may well not be the real one, and another order would have others.", "In the calculated order, spins are opposed in half of the Hg–Hg pairs at 4.08 Å and in all at 5.06 Å. The real crystal's pattern can be another.", "The values leave out spin–orbit coupling.", "The remaining notes are on the crystal's structure and ground state.", "Without a U, r²SCAN can turn an insulating oxide or halide with moments into a metal.", "r²SCAN can give a metal moments that are too large, or that the real one lacks, and can choose the wrong order."], "caution": "The crystal's structure or ground state is in some doubt; see the notes after the results.", "structure": {"cell": {"a": 5.063, "b": 6.335, "c": 13.766}, "sites": [["Cs", "2a", 0, 0, 0], ["Hg", "4j", 0.5, 0, 0.2653], ["F", "4j", 0.5, 0, 0.1216], ["F", "4j", 0.5, 0, 0.4078], ["F", "8l", 0, 0.1852, 0.2317]], "relaxed_in": "r²SCAN", "starting_structure": "a guess, made by putting other elements into another crystal's structure, and relaxing or resizing it with learned potentials"}, "values": {"is_altermagnet": false, "largest_spin_moment_within_a_sphere_μB": 0.15}, "ground_state": {"method": "r²SCAN", "program": "dft", "energy_above_hull_meV_per_atom": 0, "magnetic_order": "antiferromagnetic", "kind_of_order_is_decided_in_this_method": false}, "notes_on_the_results": {"notes": ["It isn't an altermagnet, since a translation takes one spin's atoms to the other's, which makes the two spins' bands the same at every k-point. None of the orders that were searched is one.", "The remaining notes are on the crystal's structure and ground state.", "The crystal's relaxation moved far from the starting structure.", "The crystal's relaxation began in space group C2 with 11 atoms in the primitive cell, and ended within 0.03 Å of the higher symmetry of space group Immm.", "The magnetic order is undecided, since the lowest states are too close to rank with confidence.", "The ground state's Fermi level lies about 0.4 eV above a gap of about 1.4 eV, with 2 electrons between them for every 22 atoms."]}}